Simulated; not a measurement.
{"material": "Amm2 BaTiO₃(010) on P2₁3 RuSi(110)", "family": "junctions of semiconductors and insulators", "design": {"substrate": "RuSi", "film": "BaTiO3 Amm2", "fit": 1}, "method": "One abrupt interface between two stoichiometric slabs in vacuum, at 0 K, with the film strained to the substrate. Indices are on the axes of each space group's standard setting. Each crystal was relaxed beforehand in r²SCAN+rVV10 in VASP. The learned potential PET-MAD ranked its faces and endings, and with D3 chose the arrangement, and but for magnetic metals and some other magnets set the film's thinning and inner displacements and each slab's far face, which DFT holds as they are. r²SCAN+rVV10 in our DFT code (PAW, 480 eV, dipole correction) relaxed up to 6 Å on each side of the interface, and the same atoms of each slab alone, for up to three pairs of endings. The values are those of the pair with the highest work of separation less the cost of its two cuts, which is the potential's less what the bare slabs gain in DFT. Band edges are those of the unstrained bulk crystals in HSE06, plus any spin–orbit shift from r²SCAN in VASP, lined up by the atoms' potentials in each slab's middle, and followed to the interface along any field there.", "check_against_measurements": {"summary": "The valence offsets were compared with published measurements on 103 pairs, whatever face was measured, and the conduction offsets on 40, many of them derived from measured gaps. They were 0.91 and 0.93 eV off (root mean square). Half of the valence offsets were within 0.38 eV, but 19 missed by over 1 eV, and the worst by 3.9 eV. Sorted afterwards, those with a face that is said to be made neutral by a partly filled plane, or with a warning of a field, did no better than predicting no change, and those with a gap of over 6 eV were about 1.2 eV off. The work and the dipole are unchecked. About a fifth of the library was added after this comparison: most of its magnets, ordered alloys and semimetals, every crystal of over 24 atoms, and those with Pr, Nd or a noble gas.", "properties": {"valence offset": {"bar": "missed, with a mean error in a change of 0.92 eV, against a bar of 0.35 and 1.76 for predicting no change", "least_change_taken_as_resolved": "0.95 eV"}, "conduction offset": {"bar": "missed, with a mean error in a change of 0.70 eV, against a bar of 0.35 and 1.42 for predicting no change", "least_change_taken_as_resolved": "0.95 eV"}}}, "warnings": ["Nothing tests how far the two crystals would react in time, or whether this interface could be grown. Other faces, endings or oxygen contents can give very different values."], "caution": "Some of these results are doubtful; see the notes after them.", "substrate": {"formula": "RuSi", "space_group": "P2_13", "lattice_lengths_A": [4.701, 4.701, 4.701], "face": "(110)", "cells_in_the_ending": 1, "outer_planes_before_relaxing": "Si, RuSi at 0.6 Å, Ru₂ at 1.4 Å, RuSi at 2.2 Å", "on_the_relaxed_bare_face": "each element's outermost atom lies at a depth of 0.0 Å for Si and 0.5 Å for Ru", "hse06_gap_eV": 0.7, "r2scan_rvv10_gap_without_spin_orbit_coupling_eV": 0.3, "spin_orbit_coupling_included": true, "bare_ionisation_energy_eV": 5.52, "bare_electron_affinity_eV": 4.82}, "film": {"formula": "BaTiO3", "space_group": "Amm2", "lattice_lengths_A": [3.972, 5.668, 5.683], "face": "(010)", "cells_in_the_ending": 1, "outer_planes_before_relaxing": "O, BaTiO at 1.4 Å, O₂ at 2.8 Å (the cut goes through a plane of O₂, and leaves it partly filled, with O)", "on_the_relaxed_bare_face": "each element's outermost atom lies at a depth of 0.0 Å for O, 1.0 Å for Ba and 1.3 Å for Ti", "note": "The lattice lengths are the unstrained crystal's, and the bare levels the strained film's.", "hse06_gap_eV": 3.52, "r2scan_rvv10_gap_without_spin_orbit_coupling_eV": 2.44, "spin_orbit_coupling_included": true, "bare_ionisation_energy_eV": 7.22, "bare_electron_affinity_eV": 3.7}, "fit": "3 cells of BaTiO₃(010) on 2 of RuSi(110), with [10-1] along [1-10], in 62.5 Å² and 217 atoms; the film is strained by −3.4% and −4.5% in the plane and +2.1% along its normal", "values": {"valence_offset_eV": -3.14, "conduction_offset_eV": -0.32, "work_of_separation_J_per_m2": 1.77, "shortest_distance_across_A": 1.66, "interface_dipole_eV": -1.44, "alignment": "staggered (type II), with the lower conduction edge in BaTiO₃ and the higher valence edge in RuSi"}, "standard_errors": {"valence_offset_eV": 0.2, "conduction_offset_eV": 0.2, "interface_dipole_eV": 0.2}, "definitions": {"valence_offset_eV": "The film's valence edge less the substrate's.", "conduction_offset_eV": "The film's conduction edge less the substrate's.", "work_of_separation_J_per_m2": "The energy to part the interface into two relaxed slabs, with the film still strained.", "shortest_distance_across_A": "The shortest distance between an atom of the substrate and one of the film.", "interface_dipole_eV": "How far joining raises the film's levels against the substrate's, from where a common vacuum level puts them.", "standard_errors": "Rough allowances for tied endings, a field in a slab, charge in r²SCAN's bands or a semimetal's gap on the k-mesh. They aren't statistical, and leave out the method's own error."}, "search": ["the learned potential PET-MAD, with D3's dispersion, relaxed 32 placings, and has a work of separation of 1.74 J/m² for this one", "RuSi ends, before relaxing and in one cell of its face, in Si, RuSi at 0.6 Å, Ru₂ at 1.4 Å, RuSi at 2.2 Å", "BaTiO₃ ends, before relaxing and in one cell of its face, in O, BaTiO at 1.4 Å, O₂ at 2.8 Å (the cut goes through a plane of O₂, and leaves it partly filled, with O)"], "other_endings": [], "bonding": "shortest distance across 1.66 Å (O–Si, the film's atom first); contacts within 1.17 times their covalent radii and 0.7 Å of both atoms' shortest: O–Si 4.8 per nm² at 1.66–1.70 Å, Ba–Ru 3.2 per nm² at 3.48–4.09 Å, Ba–Si 3.2 per nm² at 3.53–3.58 Å", "structure": {"cell_A": [[0.0, 6.648, 0.0], [-9.402, 0.0, 0.0], [0.0, 0.0, 57.6]], "symbols": "Si Ru Si Ru Ru Ru Si Si Si Ru Si Ru Ru Ru Si Si Si Ru Si Ru Ru Ru Si Si Si Ru Si Ru Ru Ru Si Si Si Ru Si Ru Ru Ru Si Si Si Ru Si Ru Ru Ru Si Si Si Ru Si Ru Ru Ru Si Si Si Ru Si Ru Ru Ru Si Si Si Ru Si Ru Ru Ru Si Si Si Ru Si Ru Ru Ru Si Si Si Ru Si Ru Ru Ru Si Si Si Ru Si Ru Ru Ru Si Si Si Ru Si Ru Ru Ru Si Si Si Ru Si Ru Ru Ru Si Si O Ba Ti O O O Ba Ti O O O Ba Ti O O O Ba Ti O O O Ba Ti O O O Ba Ti O O O Ba Ti O O O Ba Ti O O O Ba Ti O O O Ba Ti O O O Ba Ti O O O Ba Ti O O O Ba Ti O O O Ba Ti O O O Ba Ti O O O Ba Ti O O O Ba Ti O O O Ba Ti O O O Ba Ti O O O Ba Ti O O O Ba Ti O O", "substrate_atoms": 112, "positions_from_the_learned_potential_A": [[-1.86, 3.23, 6.9], [-4.18, 2.63, 7.42], [-2.81, 0.64, 7.57], [-0.48, 0.1, 8.17], [-2.8, 5.0, 8.29], [-1.78, 2.42, 9.11], [-0.39, 4.45, 8.83], [-4.26, 1.73, 9.63], [-1.91, 6.61, 10.08], [-4.16, 5.86, 10.68], [-2.75, 3.95, 10.67], [-0.56, 3.34, 11.49], [-2.9, 1.66, 11.56], [-1.79, 5.78, 12.34], [-0.41, 1.08, 12.34], [-4.29, 4.99, 12.92], [-1.94, 3.32, 13.41], [-4.14, 2.53, 14.0], [-2.76, 0.58, 14.0], [-0.56, 0.0, 14.8], [-2.92, 4.99, 14.86], [-1.79, 2.46, 15.66], [-0.41, 4.4, 15.66], [-4.29, 1.66, 16.24], [-1.94, 0.0, 16.74], [-4.14, 5.85, 17.32], [-2.76, 3.91, 17.32], [-0.56, 3.32, 18.12], [-2.92, 1.66, 18.19], [-1.79, 5.78, 18.98], [-0.41, 1.08, 18.98], [-4.29, 4.99, 19.57], [-1.94, 3.32, 20.06], [-4.14, 2.53, 20.65], [-2.76, 0.58, 20.65], [-0.56, 0.0, 21.45], [-2.92, 4.99, 21.51], [-1.79, 2.46, 22.31], [-0.41, 4.4, 22.31], [-4.29, 1.66, 22.89], [-1.94, 0.0, 23.39], [-4.14, 5.85, 23.97], [-2.76, 3.91, 23.97], [-0.54, 3.32, 24.77], [-2.91, 1.66, 24.82], [-1.8, 5.78, 25.59], [-0.39, 1.05, 25.65], [-4.3, 5.02, 26.23], [-1.86, 3.27, 26.73], [-4.07, 2.59, 27.19], [-2.74, 0.57, 27.39], [-0.52, 6.61, 27.99], [-2.88, 4.92, 28.1], [-1.72, 2.44, 29.0], [-0.43, 4.39, 28.76], [-4.25, 1.77, 29.3], [-6.56, 3.23, 6.9], [-8.88, 2.63, 7.42], [-7.51, 0.64, 7.57], [-5.18, 0.1, 8.17], [-7.5, 5.0, 8.29], [-6.48, 2.42, 9.11], [-5.09, 4.45, 8.83], [-8.96, 1.73, 9.63], [-6.61, 6.61, 10.08], [-8.86, 5.86, 10.68], [-7.45, 3.95, 10.67], [-5.26, 3.34, 11.49], [-7.6, 1.66, 11.56], [-6.49, 5.78, 12.34], [-5.11, 1.08, 12.34], [-8.99, 4.99, 12.92], [-6.64, 3.32, 13.41], [-8.84, 2.53, 14.0], [-7.46, 0.58, 14.0], [-5.27, 0.0, 14.8], [-7.62, 4.99, 14.86], [-6.49, 2.46, 15.66], [-5.11, 4.4, 15.66], [-8.99, 1.66, 16.24], [-6.64, 0.0, 16.74], [-8.84, 5.85, 17.32], [-7.46, 3.91, 17.32], [-5.27, 3.32, 18.12], [-7.62, 1.66, 18.19], [-6.49, 5.78, 18.98], [-5.11, 1.08, 18.98], [-8.99, 4.99, 19.57], [-6.64, 3.32, 20.06], [-8.84, 2.53, 20.65], [-7.46, 0.58, 20.65], [-5.27, 0.0, 21.45], [-7.62, 4.99, 21.51], [-6.49, 2.46, 22.31], [-5.11, 4.4, 22.31], [-8.99, 1.66, 22.89], [-6.64, 0.0, 23.39], [-8.84, 5.85, 23.97], [-7.46, 3.91, 23.97], [-5.25, 3.32, 24.75], [-7.61, 1.65, 24.85], [-6.52, 5.75, 25.6], [-5.11, 1.04, 25.62], [-8.96, 5.02, 26.23], [-6.59, 3.31, 26.71], [-8.81, 2.54, 27.32], [-7.44, 0.57, 27.4], [-5.19, 0.1, 27.91], [-7.54, 4.94, 28.16], [-6.38, 2.54, 28.93], [-5.18, 4.63, 29.12], [-9.03, 1.47, 29.43], [-4.83, 5.74, 50.7], [-5.62, 1.3, 49.66], [-5.51, 4.77, 49.4], [-7.28, 5.6, 49.54], [-4.85, 5.72, 48.01], [-6.45, 3.45, 48.05], [-7.18, 5.73, 46.56], [-7.16, 2.43, 46.6], [-5.62, 1.3, 46.59], [-6.4, 3.52, 45.12], [-4.83, 5.74, 45.18], [-5.64, 1.26, 43.7], [-5.66, 4.53, 43.7], [-7.18, 5.74, 43.7], [-4.83, 5.74, 42.22], [-6.4, 3.52, 42.29], [-7.21, 5.69, 40.81], [-7.23, 2.31, 40.81], [-5.61, 1.31, 40.81], [-6.4, 3.52, 39.33], [-4.83, 5.74, 39.39], [-5.64, 1.26, 37.91], [-5.66, 4.53, 37.91], [-7.18, 5.74, 37.91], [-4.85, 5.71, 36.41], [-6.4, 3.5, 36.43], [-7.21, 5.7, 35.06], [-7.2, 2.39, 35.08], [-5.62, 1.29, 34.96], [-6.44, 3.43, 33.45], [-4.85, 5.73, 33.55], [-5.65, 1.22, 32.04], [-5.54, 4.64, 32.31], [-7.26, 5.68, 32.1], [-5.01, 5.38, 30.66], [-1.7, 3.52, 50.7], [-2.48, 5.73, 49.66], [-2.38, 2.56, 49.4], [-4.15, 3.39, 49.54], [-1.71, 3.5, 48.01], [-3.32, 1.24, 48.05], [-4.05, 3.52, 46.56], [-4.02, 0.22, 46.6], [-2.49, 5.74, 46.59], [-3.27, 1.31, 45.12], [-1.7, 3.52, 45.18], [-2.5, 5.69, 43.7], [-2.53, 2.31, 43.7], [-4.05, 3.52, 43.7], [-1.7, 3.52, 42.22], [-3.27, 1.31, 42.29], [-4.07, 3.47, 40.81], [-4.09, 0.09, 40.81], [-2.48, 5.74, 40.81], [-3.27, 1.31, 39.33], [-1.7, 3.52, 39.39], [-2.5, 5.69, 37.91], [-2.53, 2.31, 37.91], [-4.05, 3.52, 37.91], [-1.7, 3.49, 36.38], [-3.28, 1.28, 36.45], [-4.05, 3.49, 35.04], [-4.07, 0.14, 35.09], [-2.5, 5.71, 35.02], [-3.27, 1.23, 33.53], [-1.66, 3.49, 33.46], [-2.44, 5.7, 31.19], [-2.53, 2.3, 32.3], [-4.02, 3.5, 32.19], [-3.2, 1.54, 30.6], [-7.96, 1.31, 50.7], [-8.75, 3.52, 49.66], [-8.64, 0.34, 49.4], [-1.01, 1.17, 49.54], [-7.98, 1.28, 48.01], [-0.18, 5.67, 48.05], [-0.91, 1.3, 46.56], [-0.89, 4.65, 46.6], [-8.75, 3.52, 46.59], [-0.13, 5.74, 45.12], [-7.97, 1.31, 45.18], [-8.77, 3.47, 43.7], [-8.8, 0.09, 43.7], [-0.91, 1.31, 43.7], [-7.97, 1.31, 42.22], [-0.13, 5.74, 42.29], [-0.94, 1.26, 40.81], [-0.96, 4.53, 40.81], [-8.75, 3.52, 40.81], [-0.13, 5.74, 39.33], [-7.97, 1.31, 39.39], [-8.77, 3.47, 37.91], [-8.8, 0.09, 37.91], [-0.91, 1.31, 37.91], [-7.96, 1.3, 36.41], [-0.13, 5.72, 36.43], [-0.93, 1.26, 35.06], [-0.97, 4.59, 34.98], [-8.74, 3.51, 34.95], [-0.19, 5.71, 33.47], [-7.98, 1.28, 33.57], [-8.76, 3.54, 32.02], [-8.72, 0.24, 32.32], [-0.94, 1.21, 32.07], [-7.99, 1.4, 30.72]], "relaxed_positions_A": [[-1.86, 3.23, 6.9], [-4.18, 2.63, 7.42], [-2.81, 0.64, 7.57], [-0.48, 0.1, 8.17], [-2.8, 5.0, 8.29], [-1.78, 2.42, 9.11], [-0.39, 4.45, 8.83], [-4.26, 1.73, 9.63], [-1.91, 6.61, 10.08], [-4.16, 5.86, 10.68], [-2.75, 3.95, 10.67], [-0.56, 3.34, 11.49], [-2.9, 1.66, 11.56], [-1.79, 5.78, 12.34], [-0.41, 1.08, 12.34], [-4.29, 4.99, 12.92], [-1.94, 3.32, 13.41], [-4.14, 2.53, 14.0], [-2.76, 0.58, 14.0], [-0.56, 0.0, 14.8], [-2.92, 4.99, 14.86], [-1.79, 2.46, 15.66], [-0.41, 4.4, 15.66], [-4.29, 1.66, 16.24], [-1.94, 0.0, 16.74], [-4.14, 5.85, 17.32], [-2.76, 3.91, 17.32], [-0.56, 3.32, 18.12], [-2.92, 1.66, 18.19], [-1.79, 5.78, 18.98], [-0.41, 1.08, 18.98], [-4.29, 4.99, 19.57], [-1.94, 3.32, 20.06], [-4.14, 2.53, 20.65], [-2.76, 0.58, 20.65], [-0.56, 0.0, 21.45], [-2.92, 4.99, 21.51], [-1.79, 2.46, 22.31], [-0.41, 4.4, 22.31], [-4.29, 1.66, 22.89], [-1.94, 0.0, 23.39], [-4.14, 5.85, 23.97], [-2.76, 3.91, 23.97], [-0.55, 3.32, 24.78], [-2.9, 1.66, 24.81], [-1.8, 5.78, 25.6], [-0.39, 1.04, 25.65], [-4.28, 5.01, 26.24], [-1.88, 3.31, 26.72], [-4.06, 2.56, 27.2], [-2.74, 0.57, 27.37], [-0.52, 6.57, 28.02], [-2.88, 4.94, 28.13], [-1.7, 2.48, 28.98], [-0.42, 4.39, 28.86], [-4.27, 1.66, 29.3], [-6.56, 3.23, 6.9], [-8.88, 2.63, 7.42], [-7.51, 0.64, 7.57], [-5.18, 0.1, 8.17], [-7.5, 5.0, 8.29], [-6.48, 2.42, 9.11], [-5.09, 4.45, 8.83], [-8.96, 1.73, 9.63], [-6.61, 6.61, 10.08], [-8.86, 5.86, 10.68], [-7.45, 3.95, 10.67], [-5.26, 3.34, 11.49], [-7.6, 1.66, 11.56], [-6.49, 5.78, 12.34], [-5.11, 1.08, 12.34], [-8.99, 4.99, 12.92], [-6.64, 3.32, 13.41], [-8.84, 2.53, 14.0], [-7.46, 0.58, 14.0], [-5.27, 0.0, 14.8], [-7.62, 4.99, 14.86], [-6.49, 2.46, 15.66], [-5.11, 4.4, 15.66], [-8.99, 1.66, 16.24], [-6.64, 0.0, 16.74], [-8.84, 5.85, 17.32], [-7.46, 3.91, 17.32], [-5.27, 3.32, 18.12], [-7.62, 1.66, 18.19], [-6.49, 5.78, 18.98], [-5.11, 1.08, 18.98], [-8.99, 4.99, 19.57], [-6.64, 3.32, 20.06], [-8.84, 2.53, 20.65], [-7.46, 0.58, 20.65], [-5.27, 0.0, 21.45], [-7.62, 4.99, 21.51], [-6.49, 2.46, 22.31], [-5.11, 4.4, 22.31], [-8.99, 1.66, 22.89], [-6.64, 0.0, 23.39], [-8.84, 5.85, 23.97], [-7.46, 3.91, 23.97], [-5.26, 3.32, 24.75], [-7.61, 1.66, 24.83], [-6.51, 5.76, 25.59], [-5.09, 1.04, 25.62], [-8.97, 5.0, 26.24], [-6.61, 3.34, 26.69], [-8.8, 2.49, 27.3], [-7.42, 0.56, 27.42], [-5.17, 0.03, 27.89], [-7.55, 4.93, 28.15], [-6.36, 2.55, 28.88], [-5.2, 4.62, 29.17], [-9.02, 1.5, 29.42], [-4.83, 5.73, 50.74], [-5.62, 1.29, 49.7], [-5.51, 4.77, 49.44], [-7.28, 5.59, 49.57], [-4.85, 5.71, 48.04], [-6.45, 3.44, 48.09], [-7.18, 5.72, 46.6], [-7.16, 2.42, 46.63], [-5.62, 1.29, 46.62], [-6.4, 3.51, 45.15], [-4.83, 5.73, 45.22], [-5.64, 1.25, 43.74], [-5.66, 4.52, 43.74], [-7.18, 5.73, 43.74], [-4.83, 5.73, 42.26], [-6.4, 3.51, 42.32], [-7.21, 5.68, 40.84], [-7.23, 2.3, 40.84], [-5.61, 1.3, 40.84], [-6.4, 3.51, 39.36], [-4.83, 5.73, 39.43], [-5.64, 1.25, 37.95], [-5.66, 4.52, 37.95], [-7.18, 5.73, 37.95], [-4.85, 5.7, 36.45], [-6.41, 3.49, 36.47], [-7.21, 5.69, 35.09], [-7.19, 2.37, 35.11], [-5.62, 1.27, 34.99], [-6.45, 3.41, 33.48], [-4.86, 5.71, 33.57], [-5.65, 1.22, 32.06], [-5.56, 4.62, 32.33], [-7.26, 5.67, 32.1], [-4.96, 5.32, 30.7], [-1.7, 3.51, 50.74], [-2.48, 5.72, 49.7], [-2.37, 2.55, 49.44], [-4.14, 3.38, 49.57], [-1.71, 3.49, 48.04], [-3.32, 1.23, 48.09], [-4.05, 3.51, 46.6], [-4.02, 0.21, 46.63], [-2.48, 5.73, 46.62], [-3.27, 1.3, 45.15], [-1.7, 3.51, 45.22], [-2.5, 5.68, 43.74], [-2.53, 2.3, 43.74], [-4.05, 3.52, 43.74], [-1.7, 3.51, 42.26], [-3.27, 1.3, 42.32], [-4.07, 3.46, 40.84], [-4.09, 0.09, 40.84], [-2.48, 5.73, 40.84], [-3.27, 1.3, 39.36], [-1.7, 3.51, 39.43], [-2.5, 5.68, 37.95], [-2.53, 2.3, 37.95], [-4.05, 3.52, 37.95], [-1.7, 3.48, 36.41], [-3.28, 1.26, 36.48], [-4.05, 3.47, 35.06], [-4.07, 0.13, 35.12], [-2.5, 5.69, 35.03], [-3.27, 1.19, 33.53], [-1.69, 3.49, 33.46], [-2.47, 5.68, 31.51], [-2.54, 2.29, 32.3], [-4.05, 3.45, 32.23], [-3.2, 1.53, 30.58], [-7.96, 1.3, 50.74], [-8.75, 3.51, 49.7], [-8.64, 0.33, 49.44], [-1.01, 1.16, 49.57], [-7.98, 1.28, 48.04], [-0.18, 5.66, 48.09], [-0.91, 1.29, 46.6], [-0.89, 4.64, 46.63], [-8.75, 3.51, 46.62], [-0.13, 5.73, 45.15], [-7.97, 1.3, 45.22], [-8.77, 3.46, 43.74], [-8.8, 0.09, 43.74], [-0.91, 1.3, 43.74], [-7.97, 1.3, 42.26], [-0.13, 5.73, 42.32], [-0.94, 1.25, 40.84], [-0.96, 4.52, 40.84], [-8.75, 3.52, 40.84], [-0.13, 5.73, 39.36], [-7.97, 1.3, 39.43], [-8.77, 3.46, 37.95], [-8.8, 0.09, 37.95], [-0.91, 1.3, 37.95], [-7.97, 1.28, 36.45], [-0.14, 5.7, 36.45], [-0.94, 1.25, 35.07], [-0.96, 4.58, 35.04], [-8.75, 3.5, 34.96], [-0.21, 5.7, 33.45], [-7.99, 1.25, 33.59], [-8.76, 3.52, 32.12], [-8.72, 0.23, 32.32], [-0.94, 1.23, 32.08], [-8.02, 1.4, 30.74]], "largest_force_eV_per_A": 0.042}, "notes_on_the_results": {"warnings": ["Alone, the slab of RuSi has states deep in its gap, as a face that isn't fully reconstructed does. Its bare levels, the dipole and the work may therefore be far from a real surface's, and so may the line-up where the crystals hardly bond.", "The slab of BaTiO₃ carries a field, by which its levels are put 0.33 eV lower at the interface than in its middle. The values are less sure for that.", "In the slab of BaTiO₃, the elements' potentials have shifted from the bulk's by amounts that differ by 0.36 eV, and their mean places its edges.", "BaTiO₃'s bare levels, and so the dipole, are those of its partly filled plane, and may be far from a real surface's. So may the line-up, where the crystals hardly bond.", "In r²SCAN's narrower gaps the two crystals' bands overlap, so charge that passes between them may make the offsets too small.", "The joined cell has rearranged, moving an atom of O in BaTiO₃ by 2.5 Å, and another search could end elsewhere."]}, "run_times": ["structure search with the learned potential PET-MAD and D3 (217 atoms): 650 s on 16 vCPUs (AMD EPYC).", "r²SCAN+rVV10 potentials and edges of a bulk crystal in our DFT code, 2 runs (5 to 8 atoms): 6 to 17 s each on 16 vCPUs (AMD EPYC, Intel Xeon).", "HSE06 band edges of a bulk crystal in our DFT code, 2 runs (5 to 8 atoms): 9 to 19 s each on 16 vCPUs (AMD EPYC, Intel Xeon).", "r²SCAN+rVV10 relaxation of a slab in our DFT code, 3 runs (105 to 217 atoms): 234 to 1,188 s each on 16 vCPUs (Intel Xeon).", "r²SCAN+rVV10 single point of a slab in our DFT code, 3 runs (105 to 217 atoms): 48 to 288 s each on 16 vCPUs (AMD EPYC)."]}